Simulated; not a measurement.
{"material": "Im-3m Fe(110) on I-42d CdSnAs₂(110)", "family": "metals on semiconductors and insulators", "design": {"substrate": "CdSnAs2", "film": "Fe", "fit": 1}, "method": "One abrupt interface between two stoichiometric slabs in vacuum, at 0 K, with the film strained to the substrate. Indices are on the axes of each space group's standard setting. Each crystal was relaxed beforehand in r²SCAN+rVV10 in VASP. The learned potential PET-MAD ranked its faces and endings, and with D3 chose the arrangement, and but for magnetic metals and some other magnets set the film's thinning and inner displacements and each slab's far face, which DFT holds as they are. r²SCAN+rVV10 in our DFT code (PAW, 480 eV, dipole correction) relaxed up to 6 Å on each side of the interface, and the same atoms of each slab alone, for up to three pairs of endings. The values are those of the pair with the highest work of separation less the cost of its two cuts, which is the potential's less what the bare slabs gain in DFT. Band edges are those of the unstrained bulk crystals in HSE06, plus any spin–orbit shift from r²SCAN in VASP, lined up by the atoms' potentials in each slab's middle, and followed to the interface along any field there.", "check_against_measurements": {"summary": "The barriers were compared with published measurements on 249 pairs, whatever face was measured and with a pair's two barriers related by its measured gap, and were 0.45 eV off for electrons and 0.53 for holes (root mean square), with the largest misses on wide gaps. Their differences between two substrates under one metal beat predicting none, though for electrons only narrowly without the gaps of over 5 eV, but those between two metals on one substrate didn't: they were 0.44 eV off against 0.38, though 70% of those measured at 0.2 eV or more had the right sign. The works were compared with those of 62 pairs, mostly from liquid drops on ceramics or glass and then raised by 28% (the median by which the solid metals' calculated surface energies exceed their liquids' measured surface tensions), and were 0.76 J/m² too high on average, most of all on nitrides, SiC and diamond, and their differences were worse than predicting none (1.04 against 0.54 J/m²). The dipole is unchecked. Where two metals' barriers were calculated to differ by 0.65 eV or more, the measured difference was typically a third of that, so a ranking of metals is the calculation's, and may not hold in real contacts. The 25 electron barriers that were calculated at 0.6 eV or less, with 1.5 eV or more for holes, were 0.5 eV too low on average. About a fifth of the library was added after this comparison: most of its magnets, ordered alloys and semimetals, every crystal of over 24 atoms, and those with Pr, Nd or a noble gas. Eleven electron barriers with those metals, seven of them Cr's, were then 0.77 eV off, or 0.43 without Cr on BN, which was 2.2 eV too low. Three more were stopped unfinished.", "properties": {"electron barrier": {"bar": "missed, with an error in a change of substrate of 0.63 eV, against a bar of 0.40 and 1.31 for predicting no change", "least_change_taken_as_resolved": "0.65 eV"}, "hole barrier": {"bar": "missed, with an error in a change of substrate of 0.80 eV, against a bar of 0.40 and 1.71 for predicting no change", "least_change_taken_as_resolved": "0.8 eV"}}, "failed": {"a barrier's change between two metals on one substrate": "an error of 0.44 eV, against a bar of 0.40 and 0.38 for predicting no change", "work of separation": "an error in a change of 1.04 J/m², against a bar of 0.45 and 0.54 for predicting no change"}}, "known_limit": "Against measurements of liquid metals on crystals with a gap, this method's works of separation did worse than predicting no change. They are those of ideal, clean faces, and can be many times the measured ones, above all on diamond, SiC and nitrides. Our DFT code often warns that a k-mesh, which is shifted off Γ, lacks the crystal's symmetry. For 107 bulk crystals with that warning, the HSE06 gaps were within 0.1 eV of VASP's. Its effect on the slabs is untested.", "warnings": ["Nothing tests how far the two crystals would react in time, or whether this interface could be grown. Other faces, endings or oxygen contents can give very different values."], "caution": "Some of these results are doubtful; see the notes after them.", "substrate": {"formula": "CdSnAs2", "space_group": "I-42d", "lattice_lengths_A": [6.121, 6.121, 11.989], "face": "(110)", "cells_in_the_ending": 1, "outer_planes_before_relaxing": "CdSnAs₂, CdSnAs₂ at 2.2 Å", "on_the_relaxed_bare_face": "each element's outermost atom lies at a depth of 0.0 Å for As, 0.9 Å for Cd and 0.9 Å for Sn", "hse06_gap_eV": 0.19, "r2scan_rvv10_gap_without_spin_orbit_coupling_eV": 0.05, "spin_orbit_coupling_included": true, "bare_ionisation_energy_eV": 5.1, "bare_electron_affinity_eV": 4.9}, "film": {"formula": "Fe", "space_group": "Im-3m", "lattice_lengths_A": [2.855, 2.855, 2.855], "face": "(110)", "cells_in_the_ending": 1, "outer_planes_before_relaxing": "Fe, Fe at 2.0 Å", "note": "The lattice lengths are the unstrained crystal's, and the bare levels the strained film's.", "bare_work_function_eV": 5.0}, "fit": "9 cells of Fe(110) on 1 of CdSnAs₂(110), with [1-11] along [1-11], in 51.9 Å² and 98 atoms; the film is strained by +1.1% and −1.0% in the plane and +0.0% along its normal", "values": {"electron_barrier_eV": -0.46, "hole_barrier_eV": 0.65, "work_of_separation_J_per_m2": 2.29, "shortest_distance_across_A": 2.33, "interface_dipole_eV": 0.56}, "standard_errors": {"electron_barrier_eV": 0.46, "hole_barrier_eV": 0.46, "interface_dipole_eV": 0.46}, "definitions": {"electron_barrier_eV": "The substrate's conduction edge less the Fermi level.", "hole_barrier_eV": "The Fermi level less the substrate's valence edge.", "work_of_separation_J_per_m2": "The energy to part the interface into two relaxed slabs, with the film still strained.", "shortest_distance_across_A": "The shortest distance between an atom of the substrate and one of the film.", "interface_dipole_eV": "How far joining raises the film's levels against the substrate's, from where a common vacuum level puts them.", "standard_errors": "Rough allowances for tied endings, a field in a slab, charge in r²SCAN's bands or a semimetal's gap on the k-mesh. They aren't statistical, and leave out the method's own error."}, "search": ["the learned potential PET-MAD, with D3's dispersion, relaxed 32 placings, and has a work of separation of 2.88 J/m² for this one", "CdSnAs₂ ends, before relaxing and in one cell of its face, in CdSnAs₂, CdSnAs₂ at 2.2 Å", "the potential has no spin, and was given Cr in place of Fe", "in the search, ferromagnetic Fe kept its bulk's structure throughout"], "other_endings": [], "bonding": "shortest distance across 2.33 Å (Fe–As, the film's atom first); contacts within 1.17 times their covalent radii and 0.7 Å of both atoms' shortest: Fe–As 13.5 per nm² at 2.33–2.65 Å, Fe–Sn 5.8 per nm² at 2.54–2.84 Å, Fe–Cd 5.8 per nm² at 2.68–2.81 Å", "structure": {"cell_A": [[7.394, 0.0, 0.0], [-2.326, 7.018, 0.0], [0.0, 0.0, 48.0]], "symbols": "As Cd Sn As As Cd Sn As As Cd Sn As As Cd Sn As As Cd Sn As As Cd Sn As As Cd Sn As As Cd Sn As As Cd Sn As As Cd Sn As As Cd Sn As Fe Fe Fe Fe Fe Fe Fe Fe Fe Fe Fe Fe Fe Fe Fe Fe Fe Fe Fe Fe Fe Fe Fe Fe Fe Fe Fe Fe Fe Fe Fe Fe Fe Fe Fe Fe Fe Fe Fe Fe Fe Fe Fe Fe Fe Fe Fe Fe Fe Fe Fe Fe Fe Fe", "substrate_atoms": 44, "positions_from_the_learned_potential_A": [[2.46, 6.3, 6.84], [2.22, 3.85, 7.69], [6.97, 0.18, 7.7], [-0.15, 2.71, 7.11], [-1.07, 6.18, 9.39], [1.46, 6.98, 9.23], [6.2, 3.55, 9.36], [3.75, 2.62, 9.43], [0.03, 2.66, 11.53], [7.38, 0.01, 11.57], [2.51, 3.5, 11.56], [2.56, 6.13, 11.53], [3.74, 2.62, 13.69], [-1.16, 3.51, 13.71], [1.37, 7.02, 13.71], [-1.1, 6.16, 13.73], [2.6, 6.16, 15.85], [2.53, 3.51, 15.87], [-2.33, 7.02, 15.87], [0.04, 2.62, 15.89], [-1.12, 6.13, 18.01], [1.37, 7.02, 18.03], [-1.16, 3.51, 18.03], [3.76, 2.65, 18.05], [0.06, 2.65, 20.18], [-2.33, 7.02, 20.2], [2.53, 3.51, 20.2], [2.57, 6.13, 20.22], [3.74, 2.62, 22.34], [-1.16, 3.51, 22.36], [1.37, 7.02, 22.36], [-1.1, 6.16, 22.38], [2.64, 6.11, 24.5], [2.47, 3.5, 24.45], [0.01, 0.05, 24.5], [-0.0, 2.69, 24.6], [-1.18, 6.27, 26.73], [1.47, 6.74, 26.77], [6.04, 3.63, 26.65], [3.77, 2.39, 26.47], [-1.06, 3.22, 29.24], [0.03, 0.45, 28.76], [2.87, 2.77, 28.83], [2.34, 5.73, 29.16], [0.32, 0.72, 41.16], [-0.47, 1.89, 39.14], [0.32, 0.72, 37.13], [-0.47, 1.89, 35.11], [0.32, 0.72, 33.09], [-0.47, 1.89, 31.07], [2.79, 0.72, 41.16], [1.99, 1.89, 39.14], [2.79, 0.72, 37.13], [1.99, 1.89, 35.11], [2.79, 0.72, 33.09], [1.99, 1.89, 31.07], [5.25, 0.72, 41.16], [4.45, 1.89, 39.14], [5.25, 0.72, 37.13], [4.45, 1.89, 35.11], [5.25, 0.72, 33.09], [4.45, 1.89, 31.07], [-0.41, 5.4, 41.16], [-1.2, 6.57, 39.14], [-0.41, 5.4, 37.13], [-1.2, 6.57, 35.11], [-0.41, 5.4, 33.09], [-1.2, 6.57, 31.07], [2.06, 5.4, 41.16], [1.26, 6.57, 39.14], [2.06, 5.4, 37.13], [1.26, 6.57, 35.11], [2.06, 5.4, 33.09], [1.26, 6.57, 31.07], [4.52, 5.4, 41.16], [3.73, 6.57, 39.14], [4.52, 5.4, 37.13], [3.73, 6.57, 35.11], [4.52, 5.4, 33.09], [3.73, 6.57, 31.07], [6.12, 3.06, 41.16], [5.32, 4.23, 39.14], [6.12, 3.06, 37.13], [5.32, 4.23, 35.11], [6.12, 3.06, 33.09], [5.32, 4.23, 31.07], [1.19, 3.06, 41.16], [0.39, 4.23, 39.14], [1.19, 3.06, 37.13], [0.39, 4.23, 35.11], [1.19, 3.06, 33.09], [0.39, 4.23, 31.07], [3.66, 3.06, 41.16], [2.86, 4.23, 39.14], [3.66, 3.06, 37.13], [2.86, 4.23, 35.11], [3.66, 3.06, 33.09], [2.86, 4.23, 31.07]], "relaxed_positions_A": [[2.46, 6.3, 6.84], [2.22, 3.85, 7.69], [6.97, 0.18, 7.7], [-0.15, 2.71, 7.11], [-1.07, 6.18, 9.39], [1.46, 6.98, 9.23], [6.2, 3.55, 9.36], [3.75, 2.62, 9.43], [0.03, 2.66, 11.53], [7.38, 0.01, 11.57], [2.51, 3.5, 11.56], [2.56, 6.13, 11.53], [3.74, 2.62, 13.69], [-1.16, 3.51, 13.71], [1.37, 7.02, 13.71], [-1.1, 6.16, 13.73], [2.6, 6.16, 15.85], [2.53, 3.51, 15.87], [-2.33, 7.02, 15.87], [0.04, 2.62, 15.89], [-1.12, 6.13, 18.01], [1.37, 7.02, 18.03], [-1.16, 3.51, 18.03], [3.76, 2.65, 18.05], [0.06, 2.65, 20.18], [-2.33, 7.02, 20.2], [2.53, 3.51, 20.2], [2.57, 6.13, 20.22], [3.74, 2.62, 22.34], [-1.16, 3.51, 22.36], [1.37, 7.02, 22.36], [-1.1, 6.16, 22.38], [2.61, 6.11, 24.49], [2.42, 3.49, 24.44], [-0.01, 0.04, 24.5], [-0.06, 2.66, 24.59], [-1.17, 6.19, 26.66], [1.48, 6.77, 26.8], [5.98, 3.55, 26.69], [3.64, 2.41, 26.5], [-1.08, 3.04, 29.26], [0.03, 0.16, 28.81], [2.82, 2.91, 28.89], [2.37, 5.71, 29.13], [0.36, 0.71, 41.14], [-0.44, 1.88, 39.12], [0.36, 0.71, 37.1], [-0.44, 1.89, 35.08], [0.37, 0.71, 33.11], [-0.34, 1.79, 31.08], [2.82, 0.71, 41.14], [2.03, 1.88, 39.12], [2.82, 0.71, 37.1], [2.02, 1.89, 35.09], [2.83, 0.71, 33.08], [2.1, 1.82, 31.07], [5.29, 0.71, 41.14], [4.49, 1.88, 39.12], [5.29, 0.71, 37.1], [4.49, 1.88, 35.08], [5.29, 0.74, 33.05], [4.56, 1.95, 30.92], [-0.37, 5.39, 41.14], [-1.17, 6.56, 39.12], [-0.37, 5.39, 37.1], [-1.17, 6.56, 35.1], [-0.35, 5.36, 33.07], [-1.16, 6.56, 31.16], [2.1, 5.39, 41.14], [1.3, 6.56, 39.12], [2.1, 5.39, 37.1], [1.3, 6.56, 35.08], [2.1, 5.41, 33.06], [1.26, 6.65, 31.02], [4.56, 5.39, 41.14], [3.76, 6.56, 39.12], [4.56, 5.39, 37.1], [3.76, 6.57, 35.09], [4.57, 5.4, 33.09], [3.75, 6.55, 31.05], [6.16, 3.05, 41.14], [5.36, 4.22, 39.12], [6.16, 3.05, 37.1], [5.36, 4.22, 35.08], [6.17, 3.06, 33.04], [5.33, 4.32, 31.02], [1.23, 3.05, 41.14], [0.43, 4.22, 39.12], [1.23, 3.05, 37.1], [0.44, 4.22, 35.08], [1.23, 3.06, 33.05], [0.43, 4.28, 30.87], [3.69, 3.05, 41.14], [2.89, 4.22, 39.12], [3.69, 3.05, 37.1], [2.9, 4.22, 35.08], [3.71, 3.05, 33.06], [2.89, 4.25, 31.11]], "largest_force_eV_per_A": 0.047}, "notes_on_the_results": {"warnings": ["r²SCAN inverts CdSnAs₂'s bands, at least with spin–orbit coupling, so its shifts are those of its p and s levels at Γ, which were told apart once beforehand. Its edges are less sure for that.", "The Fermi level has reached r²SCAN's own conduction band, whose carriers hold it back, so the barriers are less sure. The edges are read just behind the relaxed atoms.", "A negative barrier's size isn't reliable, since the edges were corrected after the charge had settled, and the k-mesh misses the band's extremum. It means that there is little or no barrier, and that the other is about the gap.", "The joined cell has rearranged, moving an atom of As in CdSnAs₂ by 1.3 Å, and another search could end elsewhere."]}, "run_times": ["structure search with the learned potential PET-MAD and D3 (98 atoms): 111 s on 16 vCPUs (AMD EPYC).", "r²SCAN+rVV10 potentials and edges of a bulk crystal in our DFT code (8 atoms): 7 s on 16 vCPUs (AMD EPYC).", "HSE06 band edges of a bulk crystal in our DFT code (8 atoms): 13 s on 16 vCPUs (AMD EPYC).", "r²SCAN+rVV10 relaxation of a slab in our DFT code, 3 runs (44 to 98 atoms): 43 to 1,356 s each on 16 vCPUs (Intel Xeon).", "r²SCAN+rVV10 single point of a slab in our DFT code (98 atoms): 895 s on 60 vCPUs (Intel Xeon).", "r²SCAN+rVV10 single point of a slab in our DFT code, 2 runs (44 to 54 atoms): 73 to 117 s each on 16 vCPUs (AMD EPYC, Intel Xeon)."]}